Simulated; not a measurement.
{"material": "P-3m1 Ta₂C(0001) on I-4 BPO₄(100)", "family": "metals on semiconductors and insulators", "design": {"substrate": "BPO4", "film": "Ta2C", "fit": 1}, "method": "One abrupt interface between two stoichiometric slabs in vacuum, at 0 K, with the film strained to the substrate. Indices are on the axes of each space group's standard setting. Each crystal was relaxed beforehand in r²SCAN+rVV10 in VASP. The learned potential PET-MAD ranked its faces and endings, and with D3 chose the arrangement, and but for magnetic metals and some other magnets set the film's thinning and inner displacements and each slab's far face, which DFT holds as they are. r²SCAN+rVV10 in our DFT code (PAW, 480 eV, dipole correction) relaxed up to 6 Å on each side of the interface, and the same atoms of each slab alone, for up to three pairs of endings. The values are those of the pair with the highest work of separation less the cost of its two cuts, which is the potential's less what the bare slabs gain in DFT. Band edges are those of the unstrained bulk crystals in HSE06, plus any spin–orbit shift from r²SCAN in VASP, lined up by the atoms' potentials in each slab's middle, and followed to the interface along any field there.", "check_against_measurements": {"summary": "The barriers were compared with published measurements on 249 pairs, whatever face was measured and with a pair's two barriers related by its measured gap, and were 0.45 eV off for electrons and 0.53 for holes (root mean square), with the largest misses on wide gaps. Their differences between two substrates under one metal beat predicting none, though for electrons only narrowly without the gaps of over 5 eV, but those between two metals on one substrate didn't: they were 0.44 eV off against 0.38, though 70% of those measured at 0.2 eV or more had the right sign. The works were compared with those of 62 pairs, mostly from liquid drops on ceramics or glass and then raised by 28% (the median by which the solid metals' calculated surface energies exceed their liquids' measured surface tensions), and were 0.76 J/m² too high on average, most of all on nitrides, SiC and diamond, and their differences were worse than predicting none (1.04 against 0.54 J/m²). The dipole is unchecked. Where two metals' barriers were calculated to differ by 0.65 eV or more, the measured difference was typically a third of that, so a ranking of metals is the calculation's, and may not hold in real contacts. The 25 electron barriers that were calculated at 0.6 eV or less, with 1.5 eV or more for holes, were 0.5 eV too low on average. About a fifth of the library was added after this comparison: most of its magnets, ordered alloys and semimetals, every crystal of over 24 atoms, and those with Pr, Nd or a noble gas. Eleven electron barriers with those metals, seven of them Cr's, were then 0.77 eV off, or 0.43 without Cr on BN, which was 2.2 eV too low. Three more were stopped unfinished.", "properties": {"electron barrier": {"bar": "missed, with an error in a change of substrate of 0.63 eV, against a bar of 0.40 and 1.31 for predicting no change", "least_change_taken_as_resolved": "0.65 eV"}, "hole barrier": {"bar": "missed, with an error in a change of substrate of 0.80 eV, against a bar of 0.40 and 1.71 for predicting no change", "least_change_taken_as_resolved": "0.8 eV"}}, "failed": {"a barrier's change between two metals on one substrate": "an error of 0.44 eV, against a bar of 0.40 and 0.38 for predicting no change", "work of separation": "an error in a change of 1.04 J/m², against a bar of 0.45 and 0.54 for predicting no change"}}, "known_limit": "Against measurements of liquid metals on crystals with a gap, this method's works of separation did worse than predicting no change. They are those of ideal, clean faces, and can be many times the measured ones, above all on diamond, SiC and nitrides. Our DFT code often warns that a k-mesh, which is shifted off Γ, lacks the crystal's symmetry. For 107 bulk crystals with that warning, the HSE06 gaps were within 0.1 eV of VASP's. Its effect on the slabs is untested.", "warnings": ["Nothing tests how far the two crystals would react in time, or whether this interface could be grown. Other faces, endings or oxygen contents can give very different values."], "caution": "Some of these results are doubtful; see the notes after them.", "substrate": {"formula": "BPO4", "space_group": "I-4", "lattice_lengths_A": [4.308, 4.308, 6.648], "face": "(100)", "cells_in_the_ending": 1, "outer_planes_before_relaxing": "O, O at 0.5 Å, BP at 1.1 Å, O at 1.7 Å (the cut goes through a plane of O₂, and leaves it partly filled, with O)", "on_the_relaxed_bare_face": "each element's outermost atom lies at a depth of 0.0 Å for O, 1.0 Å for P and 1.5 Å for B", "hse06_gap_eV": 9.64, "r2scan_rvv10_gap_without_spin_orbit_coupling_eV": 8.28, "spin_orbit_coupling_included": false, "bare_ionisation_energy_eV": 11.68, "bare_electron_affinity_eV": 2.04}, "film": {"formula": "Ta2C", "space_group": "P-3m1", "lattice_lengths_A": [3.103, 3.103, 4.935], "face": "(0001)", "cells_in_the_ending": 1, "outer_planes_before_relaxing": "Ta, C at 1.3 Å, Ta at 2.5 Å", "on_the_relaxed_bare_face": "each element's outermost atom lies at a depth of 0.0 Å for Ta and 1.3 Å for C", "note": "The lattice lengths are the unstrained crystal's, and the bare levels the strained film's.", "bare_work_function_eV": 5.08}, "fit": "11 cells of Ta₂C(0001) on 3 of BPO₄(100), with [5-4-10] along [011], in 85.9 Å² and 261 atoms; the film is strained by −1.7% and −4.7% in the plane and +2.4% along its normal", "values": {"electron_barrier_eV": 4.05, "hole_barrier_eV": 5.58, "work_of_separation_J_per_m2": 1.04, "shortest_distance_across_A": 2.05, "interface_dipole_eV": -1.02}, "standard_errors": {}, "definitions": {"electron_barrier_eV": "The substrate's conduction edge less the Fermi level.", "hole_barrier_eV": "The Fermi level less the substrate's valence edge.", "work_of_separation_J_per_m2": "The energy to part the interface into two relaxed slabs, with the film still strained.", "shortest_distance_across_A": "The shortest distance between an atom of the substrate and one of the film.", "interface_dipole_eV": "How far joining raises the film's levels against the substrate's, from where a common vacuum level puts them."}, "search": ["the learned potential PET-MAD, with D3's dispersion, relaxed 32 placings, and has a work of separation of 1.31 J/m² for this one", "BPO₄ ends, before relaxing and in one cell of its face, in O, O at 0.5 Å, BP at 1.1 Å, O at 1.7 Å (the cut goes through a plane of O₂, and leaves it partly filled, with O)", "Ta₂C ends, before relaxing and in one cell of its face, in Ta, C at 1.3 Å, Ta at 2.5 Å"], "other_endings": [], "bonding": "shortest distance across 2.05 Å (Ta–O, the film's atom first); contacts within 1.17 times their covalent radii and 0.7 Å of both atoms' shortest: Ta–O 10.5 per nm² at 2.05–2.60 Å, Ta–B 2.3 per nm² at 2.63 Å", "structure": {"cell_A": [[4.308, 6.648, 0.0], [-8.617, 6.648, 0.0], [0.0, 0.0, 48.0]], "symbols": "O O B P O O O O B P O O O O B P O O O O B P O O O O B P O O O O B P O O O O B P O O O O B P O O O O B P O O O O B P O O O O B P O O O O B P O O O O B P O O O O B P O O O O B P O O O O B P O O O O B P O O O O B P O O O O B P O O O O B P O O O O B P O O O O B P O O O O B P O O O O B P O O O O B P O O O O B P O O O O B P O O Ta C Ta Ta C Ta Ta C Ta Ta C Ta Ta C Ta Ta C Ta Ta C Ta Ta C Ta Ta C Ta Ta C Ta Ta C Ta Ta C Ta Ta C Ta Ta C Ta Ta C Ta Ta C Ta Ta C Ta Ta C Ta Ta C Ta Ta C Ta Ta C Ta Ta C Ta Ta C Ta Ta C Ta Ta C Ta Ta C Ta Ta C Ta Ta C Ta Ta C Ta Ta C Ta Ta C Ta Ta C Ta Ta C Ta", "substrate_atoms": 162, "positions_from_the_learned_potential_A": [[-1.54, 9.22, 7.11], [-3.38, 7.53, 7.72], [-4.22, 6.93, 8.6], [-2.15, 8.42, 8.15], [-1.19, 7.3, 8.81], [-3.72, 12.5, 9.33], [-2.75, 9.12, 9.41], [-1.12, 10.79, 9.82], [-2.16, 9.95, 10.42], [-4.33, 11.62, 10.46], [-3.19, 10.79, 11.04], [-1.53, 9.15, 11.49], [-4.93, 5.83, 11.58], [-3.27, 7.46, 11.99], [-4.31, 6.65, 12.62], [-2.15, 8.31, 12.61], [-1.04, 7.47, 13.24], [-3.69, 12.48, 13.66], [-2.77, 9.15, 13.73], [-1.11, 10.79, 14.15], [-2.15, 9.97, 14.77], [-4.31, 11.63, 14.77], [-3.2, 10.79, 15.39], [-1.53, 9.15, 15.81], [-4.93, 5.83, 15.88], [-3.27, 7.47, 16.3], [-4.31, 6.65, 16.92], [-2.15, 8.31, 16.92], [-1.04, 7.47, 17.54], [-3.69, 12.48, 17.97], [-2.77, 9.15, 18.04], [-1.11, 10.79, 18.46], [-2.15, 9.97, 19.08], [-4.31, 11.63, 19.08], [-3.2, 10.79, 19.7], [-1.53, 9.15, 20.12], [-4.93, 5.83, 20.19], [-3.27, 7.47, 20.61], [-4.33, 6.66, 21.22], [-2.16, 8.31, 21.21], [-1.06, 7.47, 21.86], [-3.67, 12.56, 22.36], [-2.8, 9.2, 22.29], [-5.41, 4.19, 22.77], [-2.13, 9.97, 23.3], [-4.24, 11.67, 23.46], [-3.14, 10.75, 23.99], [-1.45, 9.01, 24.24], [-4.89, 5.69, 24.71], [-3.15, 7.22, 24.86], [-4.25, 6.62, 25.59], [-2.18, 8.3, 25.36], [-1.11, 7.49, 26.26], [-2.88, 9.28, 26.25], [-5.85, 9.22, 7.11], [-7.69, 7.53, 7.72], [0.09, 0.28, 8.6], [-6.46, 8.42, 8.15], [-5.5, 7.3, 8.81], [0.59, 5.86, 9.33], [1.56, 2.47, 9.41], [-5.43, 10.79, 9.82], [-6.47, 9.95, 10.42], [-0.02, 4.97, 10.46], [1.11, 4.14, 11.04], [-5.84, 9.15, 11.49], [3.69, 5.83, 11.58], [-7.58, 7.46, 11.99], [4.31, 6.65, 12.62], [-6.46, 8.31, 12.61], [-5.35, 7.47, 13.24], [0.62, 5.83, 13.66], [1.53, 2.51, 13.73], [-5.42, 10.79, 14.15], [2.15, 3.32, 14.77], [0.0, 4.99, 14.77], [1.11, 4.14, 15.39], [-5.84, 9.15, 15.81], [3.69, 5.83, 15.88], [-7.58, 7.47, 16.3], [-0.0, 0.0, 16.92], [-6.46, 8.31, 16.92], [-5.35, 7.47, 17.54], [0.62, 5.83, 17.97], [1.53, 2.51, 18.04], [-5.42, 10.79, 18.46], [-6.46, 9.97, 19.08], [-0.0, 4.99, 19.08], [1.11, 4.14, 19.7], [-5.84, 9.15, 20.12], [3.69, 5.83, 20.19], [-7.58, 7.47, 20.61], [-0.01, 0.01, 21.23], [-6.47, 8.32, 21.22], [-5.36, 7.48, 21.86], [0.56, 5.87, 22.36], [1.53, 2.6, 22.28], [-5.42, 10.93, 22.81], [2.17, 3.39, 23.3], [-0.02, 4.97, 23.45], [1.13, 4.13, 24.02], [-5.78, 9.13, 24.25], [-4.74, 12.4, 24.74], [-7.57, 7.56, 25.11], [-8.55, 6.63, 25.78], [-6.39, 8.47, 25.46], [-5.2, 7.64, 26.08], [-6.73, 9.5, 26.54], [-1.54, 2.58, 7.11], [0.93, 7.53, 7.72], [0.09, 6.93, 8.6], [-2.15, 1.77, 8.15], [3.11, 7.3, 8.81], [-3.72, 5.86, 9.33], [-2.75, 2.47, 9.41], [-1.12, 4.14, 9.82], [-2.16, 3.3, 10.42], [-4.33, 4.97, 10.46], [-3.19, 4.14, 11.04], [-1.53, 2.51, 11.49], [-0.62, 5.83, 11.58], [1.04, 7.46, 11.99], [-0.0, 6.65, 12.62], [-2.15, 1.67, 12.61], [-1.04, 0.82, 13.24], [-3.69, 5.83, 13.66], [-2.77, 2.51, 13.73], [-1.11, 4.14, 14.15], [-2.15, 3.32, 14.77], [-4.31, 4.99, 14.77], [-3.2, 4.14, 15.39], [-1.53, 2.51, 15.81], [-0.62, 5.83, 15.88], [1.04, 7.47, 16.3], [0.0, 6.65, 16.92], [-2.15, 1.66, 16.92], [-1.04, 0.82, 17.54], [-3.69, 5.83, 17.97], [-2.77, 2.51, 18.04], [-1.11, 4.14, 18.46], [-2.15, 3.32, 19.08], [-4.31, 4.99, 19.08], [-3.2, 4.14, 19.7], [-1.53, 2.51, 20.12], [-0.62, 5.83, 20.19], [1.04, 7.47, 20.61], [-0.02, 6.65, 21.23], [2.15, 8.31, 21.21], [-1.05, 0.82, 21.86], [-3.71, 5.9, 22.36], [-2.82, 2.53, 22.3], [-1.11, 4.11, 22.8], [-2.19, 3.3, 23.34], [-4.3, 4.99, 23.43], [-3.19, 4.11, 24.02], [-1.62, 2.38, 24.35], [-0.67, 5.65, 24.69], [0.96, 7.24, 24.97], [-0.03, 6.42, 25.76], [2.01, 8.24, 25.44], [3.16, 7.45, 26.16], [-2.91, 2.47, 26.54], [-2.0, 11.08, 40.89], [-0.96, 9.67, 39.59], [-4.62, 4.63, 38.28], [-2.03, 11.09, 35.83], [-1.0, 9.68, 34.54], [-4.65, 4.64, 33.25], [-2.07, 11.08, 30.81], [-1.03, 9.68, 29.51], [-4.72, 4.69, 28.26], [-6.7, 7.45, 40.89], [-5.66, 6.04, 39.59], [-5.01, 7.66, 38.28], [-6.73, 7.46, 35.83], [-5.7, 6.05, 34.54], [-5.05, 7.66, 33.25], [-6.77, 7.46, 30.81], [-5.74, 6.04, 29.55], [-5.07, 7.57, 28.24], [-4.35, 9.27, 40.89], [-3.31, 7.86, 39.59], [-2.66, 9.47, 38.28], [-4.38, 9.27, 35.83], [-3.35, 7.86, 34.54], [-2.7, 9.48, 33.25], [-4.43, 9.26, 30.79], [-3.38, 7.86, 29.49], [-2.76, 9.53, 28.24], [-0.83, 2.01, 40.89], [0.22, 0.6, 39.59], [0.86, 2.22, 38.28], [-0.86, 2.02, 35.83], [0.18, 0.61, 34.54], [0.83, 2.22, 33.25], [-0.92, 2.02, 30.81], [0.15, 0.61, 29.54], [0.78, 2.26, 28.29], [1.52, 3.83, 40.89], [-6.05, 9.06, 39.59], [-5.41, 10.68, 38.28], [1.49, 3.83, 35.83], [-6.09, 9.07, 34.54], [-5.44, 10.68, 33.25], [1.44, 3.84, 30.81], [-6.13, 9.06, 29.49], [-5.53, 10.68, 28.23], [-4.74, 12.29, 40.89], [-3.7, 10.88, 39.59], [-7.36, 5.84, 38.28], [-4.78, 12.29, 35.83], [-3.74, 10.88, 34.54], [-7.4, 5.85, 33.25], [-4.82, 12.29, 30.82], [-3.81, 10.89, 29.53], [-7.48, 5.84, 28.23], [-3.57, 3.22, 40.89], [1.78, 8.46, 39.59], [-1.88, 3.42, 38.28], [-3.6, 3.23, 35.83], [1.75, 8.47, 34.54], [-1.91, 3.43, 33.25], [-3.64, 3.23, 30.8], [1.71, 8.47, 29.47], [-1.96, 3.45, 28.26], [-1.22, 5.04, 40.89], [-0.18, 3.62, 39.59], [0.47, 5.24, 38.28], [-1.25, 5.04, 35.83], [-0.21, 3.63, 34.54], [0.44, 5.24, 33.25], [-1.28, 5.07, 30.78], [-0.26, 3.65, 29.52], [0.37, 5.29, 28.17], [1.13, 6.85, 40.89], [2.17, 5.44, 39.59], [2.82, 7.05, 38.28], [1.1, 6.85, 35.83], [2.14, 5.45, 34.54], [2.79, 7.06, 33.25], [1.06, 6.87, 30.77], [2.09, 5.44, 29.51], [2.81, 7.01, 28.25], [-3.96, 6.24, 40.89], [-2.92, 4.83, 39.59], [-2.27, 6.45, 38.28], [-3.99, 6.25, 35.83], [-2.95, 4.84, 34.54], [-2.3, 6.45, 33.25], [-4.01, 6.25, 30.81], [-2.99, 4.85, 29.5], [-2.36, 6.44, 28.19], [-1.61, 8.06, 40.89], [-0.57, 6.65, 39.59], [0.08, 8.26, 38.28], [-1.64, 8.06, 35.83], [-0.6, 6.65, 34.54], [0.05, 8.27, 33.25], [-1.68, 8.05, 30.77], [-0.62, 6.67, 29.44], [-0.0, 8.32, 28.18]], "relaxed_positions_A": [[-1.54, 9.22, 7.11], [-3.38, 7.53, 7.72], [-4.22, 6.93, 8.6], [-2.15, 8.42, 8.15], [-1.19, 7.3, 8.81], [-3.72, 12.5, 9.33], [-2.75, 9.12, 9.41], [-1.12, 10.79, 9.82], [-2.16, 9.95, 10.42], [-4.33, 11.62, 10.46], [-3.19, 10.79, 11.04], [-1.53, 9.15, 11.49], [-4.93, 5.83, 11.58], [-3.27, 7.46, 11.99], [-4.31, 6.65, 12.62], [-2.15, 8.31, 12.61], [-1.04, 7.47, 13.24], [-3.69, 12.48, 13.66], [-2.77, 9.15, 13.73], [-1.11, 10.79, 14.15], [-2.15, 9.97, 14.77], [-4.31, 11.63, 14.77], [-3.2, 10.79, 15.39], [-1.53, 9.15, 15.81], [-4.93, 5.83, 15.88], [-3.27, 7.47, 16.3], [-4.31, 6.65, 16.92], [-2.15, 8.31, 16.92], [-1.04, 7.47, 17.54], [-3.69, 12.48, 17.97], [-2.77, 9.15, 18.04], [-1.11, 10.79, 18.46], [-2.15, 9.97, 19.08], [-4.31, 11.63, 19.08], [-3.2, 10.79, 19.7], [-1.53, 9.15, 20.12], [-4.93, 5.83, 20.19], [-3.27, 7.47, 20.61], [-4.32, 6.66, 21.25], [-2.16, 8.31, 21.22], [-1.05, 7.48, 21.86], [-3.66, 12.56, 22.34], [-2.81, 9.21, 22.27], [-5.4, 4.18, 22.76], [-2.13, 9.97, 23.31], [-4.24, 11.7, 23.48], [-3.13, 10.77, 23.97], [-1.48, 9.01, 24.22], [-4.89, 5.68, 24.7], [-3.14, 7.19, 24.86], [-4.2, 6.56, 25.67], [-2.2, 8.3, 25.36], [-1.1, 7.54, 26.22], [-2.95, 9.3, 26.18], [-5.85, 9.22, 7.11], [-7.69, 7.53, 7.72], [0.09, 0.28, 8.6], [-6.46, 8.42, 8.15], [-5.5, 7.3, 8.81], [0.59, 5.86, 9.33], [1.56, 2.47, 9.41], [-5.43, 10.79, 9.82], [-6.47, 9.95, 10.42], [-0.02, 4.97, 10.46], [1.11, 4.14, 11.04], [-5.84, 9.15, 11.49], [3.69, 5.83, 11.58], [-7.58, 7.46, 11.99], [4.31, 6.65, 12.62], [-6.46, 8.31, 12.61], [-5.35, 7.47, 13.24], [0.62, 5.83, 13.66], [1.53, 2.51, 13.73], [-5.42, 10.79, 14.15], [2.15, 3.32, 14.77], [0.0, 4.99, 14.77], [1.11, 4.14, 15.39], [-5.84, 9.15, 15.81], [3.69, 5.83, 15.88], [-7.58, 7.47, 16.3], [0.0, 0.0, 16.92], [-6.46, 8.31, 16.92], [-5.35, 7.47, 17.54], [0.62, 5.83, 17.97], [1.53, 2.51, 18.04], [-5.42, 10.79, 18.46], [-6.46, 9.97, 19.08], [0.0, 4.99, 19.08], [1.11, 4.14, 19.7], [-5.84, 9.15, 20.12], [3.69, 5.83, 20.19], [-7.58, 7.47, 20.61], [0.0, 0.01, 21.25], [-6.47, 8.33, 21.23], [-5.36, 7.48, 21.86], [0.56, 5.87, 22.36], [1.54, 2.61, 22.28], [-5.42, 10.96, 22.8], [2.19, 3.41, 23.32], [-0.02, 4.98, 23.48], [1.14, 4.14, 24.03], [-5.75, 9.15, 24.24], [-4.71, 12.44, 24.72], [-7.57, 7.62, 25.06], [-8.47, 6.66, 25.84], [-6.36, 8.46, 25.45], [-5.2, 7.62, 26.04], [-6.66, 9.5, 26.54], [-1.54, 2.58, 7.11], [0.93, 7.53, 7.72], [0.09, 6.93, 8.6], [-2.15, 1.77, 8.15], [3.11, 7.3, 8.81], [-3.72, 5.86, 9.33], [-2.75, 2.47, 9.41], [-1.12, 4.14, 9.82], [-2.16, 3.3, 10.42], [-4.33, 4.97, 10.46], [-3.19, 4.14, 11.04], [-1.53, 2.51, 11.49], [-0.62, 5.83, 11.58], [1.04, 7.46, 11.99], [-0.0, 6.65, 12.62], [-2.15, 1.67, 12.61], [-1.04, 0.82, 13.24], [-3.69, 5.83, 13.66], [-2.77, 2.51, 13.73], [-1.11, 4.14, 14.15], [-2.15, 3.32, 14.77], [-4.31, 4.99, 14.77], [-3.2, 4.14, 15.39], [-1.53, 2.51, 15.81], [-0.62, 5.83, 15.88], [1.04, 7.47, 16.3], [0.0, 6.65, 16.92], [-2.15, 1.66, 16.92], [-1.04, 0.82, 17.54], [-3.69, 5.83, 17.97], [-2.77, 2.51, 18.04], [-1.11, 4.14, 18.46], [-2.15, 3.32, 19.08], [-4.31, 4.99, 19.08], [-3.2, 4.14, 19.7], [-1.53, 2.51, 20.12], [-0.62, 5.83, 20.19], [1.04, 7.47, 20.61], [-0.01, 6.65, 21.26], [2.15, 8.31, 21.23], [-1.05, 0.83, 21.86], [-3.71, 5.89, 22.35], [-2.81, 2.54, 22.3], [-1.1, 4.12, 22.8], [-2.17, 3.31, 23.35], [-4.3, 4.99, 23.45], [-3.17, 4.12, 24.01], [-1.61, 2.39, 24.35], [-0.65, 5.65, 24.7], [0.98, 7.24, 24.95], [-0.01, 6.43, 25.8], [2.03, 8.22, 25.44], [3.19, 7.49, 26.16], [-2.92, 2.45, 26.53], [-2.06, 11.12, 40.84], [-1.02, 9.71, 39.54], [-4.68, 4.68, 38.24], [-2.09, 11.13, 35.79], [-1.05, 9.72, 34.5], [-4.71, 4.69, 33.2], [-2.15, 11.14, 30.76], [-1.11, 9.74, 29.48], [-4.78, 4.73, 28.25], [-6.76, 7.5, 40.84], [-5.72, 6.09, 39.54], [-5.07, 7.7, 38.24], [-6.79, 7.5, 35.79], [-5.75, 6.09, 34.5], [-5.11, 7.71, 33.2], [-6.85, 7.51, 30.74], [-5.81, 6.11, 29.51], [-5.14, 7.64, 28.22], [-4.41, 9.31, 40.84], [-3.37, 7.9, 39.54], [-2.72, 9.51, 38.24], [-4.44, 9.32, 35.79], [-3.4, 7.91, 34.5], [-2.76, 9.52, 33.2], [-4.5, 9.32, 30.74], [-3.46, 7.92, 29.46], [-2.83, 9.57, 28.2], [-0.89, 2.06, 40.84], [0.16, 0.65, 39.54], [0.8, 2.26, 38.24], [-0.92, 2.06, 35.79], [0.12, 0.66, 34.5], [0.77, 2.27, 33.2], [-0.98, 2.09, 30.76], [0.07, 0.67, 29.48], [0.69, 2.31, 28.2], [1.46, 3.87, 40.84], [-6.11, 9.11, 39.54], [-5.47, 10.72, 38.24], [1.43, 3.88, 35.79], [-6.15, 9.12, 34.5], [-5.5, 10.73, 33.2], [1.38, 3.89, 30.73], [-6.2, 9.12, 29.44], [-5.58, 10.74, 28.18], [-4.8, 12.33, 40.84], [-3.76, 10.92, 39.54], [-7.42, 5.89, 38.24], [-4.84, 12.34, 35.79], [-3.8, 10.93, 34.5], [-7.46, 5.89, 33.2], [-4.89, 12.35, 30.76], [-3.87, 10.94, 29.48], [-7.53, 5.88, 28.16], [-3.63, 3.27, 40.84], [1.72, 8.51, 39.54], [-1.94, 3.47, 38.24], [-3.66, 3.27, 35.79], [1.69, 8.51, 34.5], [-1.97, 3.48, 33.2], [-3.7, 3.29, 30.73], [1.64, 8.52, 29.42], [-2.02, 3.52, 28.2], [-1.28, 5.08, 40.84], [-0.24, 3.67, 39.54], [0.41, 5.28, 38.24], [-1.31, 5.09, 35.79], [-0.27, 3.68, 34.5], [0.38, 5.29, 33.2], [-1.34, 5.12, 30.72], [-0.34, 3.69, 29.48], [0.34, 5.3, 28.15], [1.07, 6.89, 40.84], [2.11, 5.48, 39.54], [2.76, 7.1, 38.24], [1.04, 6.9, 35.79], [2.08, 5.49, 34.5], [2.73, 7.1, 33.2], [0.98, 6.92, 30.73], [2.03, 5.5, 29.49], [2.73, 7.05, 28.25], [-4.02, 6.29, 40.84], [-2.98, 4.88, 39.54], [-2.33, 6.49, 38.24], [-4.05, 6.3, 35.79], [-3.01, 4.89, 34.5], [-2.36, 6.5, 33.2], [-4.09, 6.31, 30.77], [-3.06, 4.91, 29.47], [-2.44, 6.48, 28.18], [-1.67, 8.1, 40.84], [-0.63, 6.69, 39.54], [0.02, 8.3, 38.24], [-1.7, 8.11, 35.79], [-0.66, 6.7, 34.5], [-0.01, 8.31, 33.2], [-1.75, 8.12, 30.72], [-0.69, 6.73, 29.39], [-0.09, 8.38, 28.13]], "largest_force_eV_per_A": 0.071}, "notes_on_the_results": {"warnings": ["BPO₄'s bare levels, and so the dipole, are those of its partly filled plane, and may be far from a real surface's. So may the line-up, where the crystals hardly bond."]}, "run_times": ["structure search with the learned potential PET-MAD and D3 (261 atoms): 1,361 s on 16 vCPUs (AMD EPYC).", "r²SCAN+rVV10 potentials and edges of a bulk crystal in our DFT code (6 atoms): 7 s on 16 vCPUs (AMD EPYC).", "HSE06 band edges of a bulk crystal in our DFT code (6 atoms): 7 s on 16 vCPUs (AMD EPYC).", "r²SCAN+rVV10 relaxation of a slab in our DFT code, 3 runs (99 to 261 atoms): 105 to 1,455 s each on 16 vCPUs (AMD EPYC, Intel Xeon).", "r²SCAN+rVV10 single point of a slab in our DFT code (261 atoms): 228 s on 60 vCPUs (AMD EPYC).", "r²SCAN+rVV10 single point of a slab in our DFT code, 2 runs (99 to 162 atoms): 118 to 164 s each on 16 vCPUs (AMD EPYC)."]}